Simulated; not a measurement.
{"series": "Core-level shifts of the host's atoms around a guest on a site of O next to a vacancy of O in bixbyite Y₂O₃", "what_changes": "the guest and the charge, and with them at times the shape or the kind of site", "about": "These values are gathered from the members' own records, and the series may have further members that aren't given here. A pair of members is compared in the methods that have both. The methods disagree on it if two put it in opposite orders, each by more than any stated margin, and it's otherwise too close to tell if one is within that margin. Signs are counted likewise. A percentage is null where the mean size is within the margin. Agreement between methods doesn't show that they're right.", "quantities": [{"quantity": "the Y 3d shift of the defect's own Y, or else of the one whose bonds it changes most, or if our count of bonds finds none, of the one within 5.5 Å that has the largest initial-state shift, against its own site in the perfect crystal (or, if it's on none, the mean of the sites), in eV", "methods_and_checks": ["Each is a ΔSCF shift in VASP, with a whole core hole, on r²SCAN's structure in a cell of 160 sites, and is positive for a higher binding energy. A small v is a vacancy. This method missed its lab check: r²SCAN's shifts of hosts' atoms were a mean 56% off those measured for the same bonds at surfaces, at interfaces and in films, mostly too large at charged defects and too small at neutral ones, and its shifts of guests were 89% off. That of Si–H in silicon had the wrong sign, and no metal's line was checked."], "members": [{"member": "F_O–v_O(+1)", "note": "The Y is on or near a site of its own, 2.3 Å from the nearest part of the defect, and has 4 O at 2.22 to 2.30 Å and 1 F at 2.35 Å.", "r²SCAN": 0.07, "HSE06": 0.06, "PBEsol": 0.15}, {"member": "N_O–v_O(+1)", "note": "The Y is on or near a site of its own, 2.2 Å from the nearest part of the defect, and has 1 N at 2.17 Å and 4 O at 2.18 to 2.31 Å. Another Y's initial-state shift in r²SCAN is the other way, +0.54 eV against this one's -0.17.", "r²SCAN": -0.43, "HSE06": -0.44, "PBEsol": -0.4}, {"member": "N_O–v_O(-1)", "note": "The Y is on or near a site of its own, 2.2 Å from the nearest part of the defect, and has 1 N at 2.23 Å and 4 O at 2.28 to 2.37 Å.", "r²SCAN": -1.21, "HSE06": -1.26, "PBEsol": -1.09}], "agreement": {"margin": 0.1, "all methods": {"on_each_member's_sign": {"agree": 2, "disagree": 0, "too_close_to_tell": 1}, "on_each_pair's_order": {"agree": 3, "disagree": 0}}, "HSE06 against r²SCAN": {"on_each_member's_sign": {"agree": 2, "disagree": 0, "too_close_to_tell": 1}, "on_each_pair's_order": {"agree": 3, "disagree": 0}, "mean_difference": -0.0233, "mean_absolute_difference_as_percent_of_the_mean_size": 4.1, "mean_absolute_difference_in_changes_between_members_as_percent_of_their_mean_size": 3.1}, "PBEsol against r²SCAN": {"on_each_member's_sign": {"agree": 2, "disagree": 0, "too_close_to_tell": 1}, "on_each_pair's_order": {"agree": 3, "disagree": 0}, "mean_difference": 0.0767, "mean_absolute_difference_as_percent_of_the_mean_size": 13.5, "mean_absolute_difference_in_changes_between_members_as_percent_of_their_mean_size": 7.0}}}, {"quantity": "the O 1s shift of any O that is bonded to H, or else of the defect's own O, or else of the one whose bonds it changes most, or if our count of bonds finds none, of the one within 5.5 Å that has the largest initial-state shift, against its own site in the perfect crystal (or, if it's on none, the mean of the sites), in eV", "methods_and_checks": ["Each is a ΔSCF shift in VASP, with a whole core hole, on r²SCAN's structure in a cell of 160 sites, and is positive for a higher binding energy. A small v is a vacancy. This method missed its lab check: r²SCAN's shifts of hosts' atoms were a mean 56% off those measured for the same bonds at surfaces, at interfaces and in films, mostly too large at charged defects and too small at neutral ones, and its shifts of guests were 89% off. That of Si–H in silicon had the wrong sign, and no metal's line was checked."], "members": [{"member": "F_O–v_O(+1)", "note": "The O is on or near a site of its own, 2.9 Å from the nearest part of the defect, and has 4 Y at 2.22 to 2.32 Å. It was chosen for its initial-state shift.", "r²SCAN": 0.38, "HSE06": 0.38, "PBEsol": 0.4}, {"member": "N_O–v_O(+1)", "note": "The O is on or near a site of its own, 2.8 Å from the nearest part of the defect, and has 4 Y at 2.23 to 2.40 Å. It was chosen for its initial-state shift.", "r²SCAN": 0.52, "HSE06": 0.56, "PBEsol": 0.48}, {"member": "N_O–v_O(-1)", "note": "The O is on or near a site of its own, 3.2 Å from the nearest part of the defect, and has 4 Y at 2.25 to 2.29 Å. It was chosen for its initial-state shift.", "r²SCAN": -0.36, "HSE06": -0.36, "PBEsol": -0.33}], "agreement": {"margin": 0.1, "all methods": {"on_each_member's_sign": {"agree": 3, "disagree": 0}, "on_each_pair's_order": {"agree": 2, "disagree": 0, "too_close_to_tell": 1}}, "HSE06 against r²SCAN": {"on_each_member's_sign": {"agree": 3, "disagree": 0}, "on_each_pair's_order": {"agree": 3, "disagree": 0}, "mean_difference": 0.0133, "mean_absolute_difference_as_percent_of_the_mean_size": 3.2, "mean_absolute_difference_in_changes_between_members_as_percent_of_their_mean_size": 4.5}, "PBEsol against r²SCAN": {"on_each_member's_sign": {"agree": 3, "disagree": 0}, "on_each_pair's_order": {"agree": 2, "disagree": 0, "too_close_to_tell": 1}, "mean_difference": 0.00333, "mean_absolute_difference_as_percent_of_the_mean_size": 7.1, "mean_absolute_difference_in_changes_between_members_as_percent_of_their_mean_size": 8.0}}}]}